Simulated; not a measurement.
{"formula": "Sc2WC3", "space_group": "Pbam", "property": "Bader charges", "method": {"name": "r²SCAN, with Bader's analysis of the density", "program": "our DFT code", "known_error": "In our tests on over 100 crystals, our DFT code's and VASP's mean charges of an element differed by 0.01 e in the median, and by about 0.3 e at most, in perchlorates, where our DFT code's match a calculation with all the electrons."}, "notes": ["Sites are numbered by element in the order of the structure's list, and are given only where an element's atoms differ by 0.05 e or more.", "A Bader charge is not an oxidation state: in a salt it's usually smaller, and in an alloy it also counts how the atoms share the space.", "Our own script averages the atoms' charges, and gives any maximum of the density on a bond between two like atoms of a non-metal or metalloid to those atoms.", "Electrons between the atoms, as in an electride, count as an atom's unless the density has a maximum there.", "The values leave out spin–orbit coupling."], "values": {"mean_charges_e": {"Sc": 1.67, "W": 1.33, "C": -1.55}, "charges_of_unlike_sites_e": {"Sc1": 1.7, "Sc2": 1.65, "Sc3": 1.66, "C1": -1.92, "C2": -1.3, "C3": -1.44}, "mean_basin_volumes_Å3": {"Sc": 9.6, "W": 13.7, "C": 12.9}}, "structure": {"cell": {"a": 5.903, "b": 14.558, "c": 3.343}, "sites": [["Sc", "2a", 0, 0, 0], ["Sc", "2d", 0, 0.5, 0.5], ["Sc", "4g", 0.1341, 0.3195, 0], ["W", "4h", 0.1948, 0.1538, 0.5], ["C", "4g", 0.1734, 0.5883, 0], ["C", "4h", 0.1164, 0.778, 0.5], ["C", "4h", 0.1471, 0.8852, 0.5]], "relaxed_in": "r²SCAN", "starting_structure": "a guess, made by putting other elements into another crystal's structure, and relaxing or resizing it with learned potentials"}, "ground_state": {"method": "r²SCAN", "program": "our DFT code", "energy_above_hull_meV_per_atom": 92, "magnetic_order": "none"}, "run_times": {"this_property": ["Our DFT code, r²SCAN single point with Bader charges (24 atoms, 336 k-points): 27 s on 16 vCPUs (Intel Xeon)."]}}